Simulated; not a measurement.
{"material": "Fm-3m Pd(100) on Pm-3m SrTiO₃(100)", "family": "metals on semiconductors and insulators", "design": {"substrate": "SrTiO3", "film": "Pd", "fit": 1}, "method": "One abrupt interface between two stoichiometric slabs in vacuum, at 0 K, with the film strained to the substrate. Indices are on the axes of each space group's standard setting. Each crystal was relaxed beforehand in r²SCAN+rVV10 in VASP. The learned potential PET-MAD ranked its faces and endings, and with D3 chose the arrangement, and but for magnetic metals and some other magnets set the film's thinning and inner displacements and each slab's far face, which DFT holds as they are. r²SCAN+rVV10 in our DFT code (PAW, 480 eV, dipole correction) relaxed up to 6 Å on each side of the interface, and the same atoms of each slab alone, for up to three pairs of endings. The values are those of the pair with the highest work of separation less the cost of its two cuts, which is the potential's less what the bare slabs gain in DFT. Band edges are those of the unstrained bulk crystals in HSE06, plus any spin–orbit shift from r²SCAN in VASP, lined up by the atoms' potentials in each slab's middle, and followed to the interface along any field there.", "check_against_measurements": {"summary": "The barriers were compared with published measurements on 249 pairs, whatever face was measured and with a pair's two barriers related by its measured gap, and were 0.45 eV off for electrons and 0.53 for holes (root mean square), with the largest misses on wide gaps. Their differences between two substrates under one metal beat predicting none, though for electrons only narrowly without the gaps of over 5 eV, but those between two metals on one substrate didn't: they were 0.44 eV off against 0.38, though 70% of those measured at 0.2 eV or more had the right sign. The works were compared with those of 62 pairs, mostly from liquid drops on ceramics or glass and then raised by 28% (the median by which the solid metals' calculated surface energies exceed their liquids' measured surface tensions), and were 0.76 J/m² too high on average, most of all on nitrides, SiC and diamond, and their differences were worse than predicting none (1.04 against 0.54 J/m²). The dipole is unchecked. Where two metals' barriers were calculated to differ by 0.65 eV or more, the measured difference was typically a third of that, so a ranking of metals is the calculation's, and may not hold in real contacts. The 25 electron barriers that were calculated at 0.6 eV or less, with 1.5 eV or more for holes, were 0.5 eV too low on average. About a fifth of the library was added after this comparison: most of its magnets, ordered alloys and semimetals, every crystal of over 24 atoms, and those with Pr, Nd or a noble gas. Eleven electron barriers with those metals, seven of them Cr's, were then 0.77 eV off, or 0.43 without Cr on BN, which was 2.2 eV too low. Three more were stopped unfinished.", "properties": {"electron barrier": {"bar": "missed, with an error in a change of substrate of 0.63 eV, against a bar of 0.40 and 1.31 for predicting no change", "least_change_taken_as_resolved": "0.65 eV"}, "hole barrier": {"bar": "missed, with an error in a change of substrate of 0.80 eV, against a bar of 0.40 and 1.71 for predicting no change", "least_change_taken_as_resolved": "0.8 eV"}}, "failed": {"a barrier's change between two metals on one substrate": "an error of 0.44 eV, against a bar of 0.40 and 0.38 for predicting no change", "work of separation": "an error in a change of 1.04 J/m², against a bar of 0.45 and 0.54 for predicting no change"}}, "known_limit": "Against measurements of liquid metals on crystals with a gap, this method's works of separation did worse than predicting no change. They are those of ideal, clean faces, and can be many times the measured ones, above all on diamond, SiC and nitrides.", "warnings": ["Nothing tests how far the two crystals would react in time, or whether this interface could be grown. Other faces, endings or oxygen contents can give very different values."], "substrate": {"formula": "SrTiO3", "space_group": "Pm-3m", "lattice_lengths_A": [3.902, 3.902, 3.902], "face": "(100)", "cells_in_the_ending": 1, "outer_planes_before_relaxing": "TiO₂, SrO at 2.0 Å", "on_the_relaxed_bare_face": "each element's outermost atom lies at a depth of 0.0 Å for O, 0.1 Å for Ti and 1.8 Å for Sr", "hse06_gap_eV": 3.34, "r2scan_rvv10_gap_without_spin_orbit_coupling_eV": 2.27, "spin_orbit_coupling_included": true, "bare_ionisation_energy_eV": 7.15, "bare_electron_affinity_eV": 3.81}, "film": {"formula": "Pd", "space_group": "Fm-3m", "lattice_lengths_A": [3.897, 3.897, 3.897], "face": "(100)", "cells_in_the_ending": 1, "outer_planes_before_relaxing": "Pd, Pd at 1.9 Å", "note": "The lattice lengths are the unstrained crystal's, and the bare levels the strained film's.", "bare_work_function_eV": 5.19}, "fit": "2 cells of Pd(100) on 1 of SrTiO₃(100), with [010] along [010], in 15.2 Å² and 37 atoms; the film is strained by +0.1% and +0.1% in the plane and −0.1% along its normal", "values": {"electron_barrier_eV": 0.68, "hole_barrier_eV": 2.65, "work_of_separation_J_per_m2": 1.87, "shortest_distance_across_A": 2.15, "interface_dipole_eV": 0.69}, "standard_errors": {}, "definitions": {"electron_barrier_eV": "The substrate's conduction edge less the Fermi level.", "hole_barrier_eV": "The Fermi level less the substrate's valence edge.", "work_of_separation_J_per_m2": "The energy to part the interface into two relaxed slabs, with the film still strained.", "shortest_distance_across_A": "The shortest distance between an atom of the substrate and one of the film.", "interface_dipole_eV": "How far joining raises the film's levels against the substrate's, from where a common vacuum level puts them."}, "search": ["the learned potential PET-MAD, with D3's dispersion, relaxed 32 placings of 2 pairs of endings, and has a work of separation of 1.96 J/m² for this one", "SrTiO₃ ends, before relaxing and in one cell of its face, in TiO₂, SrO at 2.0 Å"], "other_endings": ["in the same DFT with SrTiO₃ ending in SrO, TiO₂ at 2.0 Å, which ranks 0.58 J/m² behind: electron barrier 1.02 eV, hole barrier 2.32 eV, dipole +2.91 eV and work of separation 1.30 J/m², with a bare ionisation energy of 4.59 eV for SrTiO₃ and Pd–O nearest across (its joined cell's furthest atom, of Pd, moved 0.25 Å)"], "bonding": "shortest distance across 2.15 Å (Pd–O, the film's atom first); contacts within 1.17 times their covalent radii and 0.7 Å of both atoms' shortest: Pd–O 13.1 per nm² at 2.15 Å", "structure": {"cell_A": [[3.902, 0.0, 0.0], [0.0, 3.902, 0.0], [0.0, 0.0, 43.2]], "symbols": "Sr O Ti O O Sr O Ti O O Sr O Ti O O Sr O Ti O O Sr O Ti O O Pd Pd Pd Pd Pd Pd Pd Pd Pd Pd Pd Pd", "substrate_atoms": 25, "positions_from_the_learned_potential_A": [[0.0, 0.0, 7.16], [1.95, 1.95, 6.95], [1.95, 1.95, 8.86], [3.9, 1.95, 8.9], [1.95, 3.9, 8.9], [0.0, 0.0, 10.91], [1.95, 1.95, 10.87], [1.95, 1.95, 12.8], [0.0, 1.95, 12.8], [1.95, 0.0, 12.8], [0.0, 0.0, 14.75], [1.95, 1.95, 14.75], [1.95, 1.95, 16.7], [0.0, 1.95, 16.7], [1.95, 0.0, 16.7], [0.0, 0.0, 18.65], [1.95, 1.95, 18.65], [1.93, 1.94, 20.58], [0.01, 1.96, 20.6], [1.96, 0.01, 20.6], [3.89, 3.9, 22.56], [1.96, 1.96, 22.55], [1.95, 1.95, 24.45], [0.0, 1.96, 24.4], [1.95, 0.01, 24.4], [3.89, 3.9, 36.25], [3.89, 1.95, 34.33], [3.89, 3.9, 32.4], [3.89, 1.95, 30.47], [3.9, 0.0, 28.55], [3.89, 1.95, 26.56], [1.94, 1.95, 36.25], [1.94, 3.9, 34.33], [1.94, 1.95, 32.4], [1.94, 3.9, 30.48], [1.94, 1.95, 28.53], [1.94, 0.0, 26.56]], "relaxed_positions_A": [[0.0, 0.0, 7.16], [1.95, 1.95, 6.95], [1.95, 1.95, 8.86], [3.9, 1.95, 8.9], [1.95, 3.9, 8.9], [0.0, 0.0, 10.91], [1.95, 1.95, 10.87], [1.95, 1.95, 12.8], [0.0, 1.95, 12.8], [1.95, 0.0, 12.8], [0.0, 0.0, 14.75], [1.95, 1.95, 14.75], [1.95, 1.95, 16.7], [0.0, 1.95, 16.7], [1.95, 0.0, 16.7], [0.0, 0.0, 18.65], [1.95, 1.95, 18.65], [1.95, 1.95, 20.59], [-0.0, 1.95, 20.6], [1.95, -0.0, 20.6], [3.9, 3.9, 22.57], [1.95, 1.95, 22.55], [1.95, 1.95, 24.46], [-0.0, 1.95, 24.41], [1.95, 0.0, 24.41], [3.9, 3.9, 36.27], [3.9, 1.95, 34.35], [3.9, 3.9, 32.43], [3.9, 1.95, 30.49], [3.9, 0.0, 28.54], [3.9, 1.95, 26.56], [1.95, 1.95, 36.27], [1.95, 3.9, 34.35], [1.95, 1.95, 32.43], [1.95, 3.9, 30.49], [1.95, 1.95, 28.55], [1.95, 0.0, 26.56]], "largest_force_eV_per_A": 0.017}, "run_times": ["structure search with the learned potential PET-MAD and D3 (37 atoms): 118 s on 16 vCPUs (AMD EPYC).", "r²SCAN+rVV10 potentials and edges of a bulk crystal in our DFT code (5 atoms): 4 s on 16 vCPUs (AMD EPYC).", "HSE06 band edges of a bulk crystal in our DFT code (5 atoms): 5 s on 16 vCPUs (Intel Xeon).", "r²SCAN+rVV10 relaxation of a slab in our DFT code, 5 runs (12 to 37 atoms): 14 to 91 s each on 16 vCPUs (AMD EPYC, Intel Xeon).", "r²SCAN+rVV10 single point of a slab in our DFT code, 5 runs (12 to 37 atoms): 13 to 93 s each on 16 vCPUs (AMD EPYC)."]}